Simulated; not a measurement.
{"title": "Ordered monolayers of R–COOH (R = octyl) on bare Pd(111)", "method": "Plane-wave PAW DFT in VASP 6.6.1, at 0 K with no vibrations. rev-vdW-DF2 relaxed the structures, and r²SCAN+rVV10, optB88-vdW and BEEF-vdW are single points on those. The three vdW-DFs use VASP's recommended PAW datasets at 500 eV, and r²SCAN+rVV10 harder ones at 600 eV. The single points have real-space projectors, a dipole correction and on a metal a finer mesh of k-points than the relaxations. Smearing is Gaussian, of 0.15 eV on a metal and otherwise 0.03, and energies are extrapolated to none. At each density, rigid molecules with extended chains were packed from random starts, the learned potential PET-MAD-S with D3 relaxed and varied the best of those, and DFT relaxed the lowest few. The free molecule is the lowest of up to four conformers, with its chain extended.", "known_errors": "This kind of calculation missed our marks against measured monolayers, each of which was compared at its measured density, or else at the one with the lowest energy per molecule. For 33 layers the change of work function was off by 0.5 to 0.6 eV (69 to 87%, by the functional), mostly too negative, which is about as poor as guessing one value. Only 8 of those were measured from a clean face, and there rev-vdW-DF2 was off by 0.4 eV (56%). The tilts of 22 were off by 23° (109%), mostly too large. The thicknesses of 13 were off by 18%, and the densities of 18 by 19%, both mostly too small. The energies are unchecked. A second, harder search of 55 random layers found a packing over 0.1 eV lower for 3 of them, by up to 0.3 eV (16%). It moved their changes of work function, which depend strongly on the packing, by about 0.14 eV (12%) on average, and by up to 1.6 eV. Finer k-points moved 16 layers' energies by at most 0.02 eV (0.3% on average). The layer is a perfect crystal with at most three molecules in its cell, on a flat face. So small a cell can space the heads unevenly, which overstates a layer's crowding. A real layer has disordered chains, domains and pinholes, and may rebuild the face, as thiolates do on Cu, Ag and Au by binding adatoms. The search started from the stated form of the head, with acidic protons free to move, so another form may be lower. No barrier to forming the layer, or to its falling apart, was calculated. The energies leave out the entropy that a gas loses on binding, and any solvent, so they don't by themselves say which density forms. ", "face": {"name": "bare Pd(111)", "made": "The slab was cut from the bulk crystal, with 4 atomic layers. The lowest 2 are held at the bulk's places. It keeps the lattice constants of r²SCAN+rVV10, and was relaxed again in each layer's own cell.", "caveat": "r²SCAN+rVV10 makes this slab magnetic, which is probably an artefact of the functional, and an adsorbate that quenches its moments pays for that. The values here are with no spin."}, "molecule": {"formula": "C₉H₁₈O₂", "smiles": "OC(=O)CCCCCCCC", "R": "octyl"}, "equation": "R–COOH → RCOO* + ½ H₂", "notation": "* marks what is on the face, and a negative energy is downhill from the clean face and the gas. A tilt is from the face's normal, and the thickness runs from the clean face's highest atom to each molecule's highest, both other than H, and is averaged over the cell's molecules. The change of work function is that of the vacuum level over the face, against that under the slab.", "layers": [{"molecules_per_nm²": 5.09, "area_per_molecule_Å²": 19.7, "molecules_in_the_cell": 1, "k_points": "10×10", "energy_of_the_equation_per_molecule_eV": {"rev-vdW-DF2": -0.85, "r²SCAN+rVV10": -1.0, "optB88-vdW": -1.21, "BEEF-vdW": -0.36}, "energy_per_area_in_rev-vdW-DF2_eV_per_nm²": -4.3, "change_of_work_function_eV": {"rev-vdW-DF2": -1.39, "r²SCAN+rVV10": -1.28, "optB88-vdW": -1.34, "BEEF-vdW": -1.15}, "work_function_of_the_clean_slab_eV": {"rev-vdW-DF2": 5.57, "r²SCAN+rVV10": 5.34, "optB88-vdW": 5.59, "BEEF-vdW": 5.48}, "tilt_of_each_tail_degrees": [29], "thickness_Å": 11.7, "gauche_bonds_within_the_cell's_tails": 0, "each_molecule's_bonds_to_the_face_Å": ["O–Pd 2.10, O–Pd 2.10"], "packings_relaxed_with_the_potential": 57, "DFT's_other_packings_above_it_eV_per_molecule": [0.03, 0.12]}, {"molecules_per_nm²": 4.36, "area_per_molecule_Å²": 22.9, "molecules_in_the_cell": 2, "k_points": "4×9", "energy_of_the_equation_per_molecule_eV": {"rev-vdW-DF2": -0.9, "r²SCAN+rVV10": -1.06, "optB88-vdW": -1.25, "BEEF-vdW": -0.46}, "energy_per_area_in_rev-vdW-DF2_eV_per_nm²": -3.9, "change_of_work_function_eV": {"rev-vdW-DF2": -1.23, "r²SCAN+rVV10": -1.12, "optB88-vdW": -1.15, "BEEF-vdW": -1.0}, "work_function_of_the_clean_slab_eV": {"rev-vdW-DF2": 5.56, "r²SCAN+rVV10": 5.34, "optB88-vdW": 5.57, "BEEF-vdW": 5.47}, "tilt_of_each_tail_degrees": [42, 39], "thickness_Å": 10.5, "gauche_bonds_within_the_cell's_tails": 0, "each_molecule's_bonds_to_the_face_Å": ["O–Pd 2.10, O–Pd 2.13", "O–Pd 2.08, O–Pd 2.10"], "packings_relaxed_with_the_potential": 80, "DFT's_other_packings_above_it_eV_per_molecule": [0.07, 0.23]}, {"molecules_per_nm²": 3.81, "area_per_molecule_Å²": 26.2, "molecules_in_the_cell": 1, "k_points": "8×9", "energy_of_the_equation_per_molecule_eV": {"rev-vdW-DF2": -0.94, "r²SCAN+rVV10": -1.09, "optB88-vdW": -1.29, "BEEF-vdW": -0.5}, "energy_per_area_in_rev-vdW-DF2_eV_per_nm²": -3.6, "change_of_work_function_eV": {"rev-vdW-DF2": -1.21, "r²SCAN+rVV10": -1.13, "optB88-vdW": -1.18, "BEEF-vdW": -1.0}, "work_function_of_the_clean_slab_eV": {"rev-vdW-DF2": 5.6, "r²SCAN+rVV10": 5.34, "optB88-vdW": 5.59, "BEEF-vdW": 5.47}, "tilt_of_each_tail_degrees": [50], "thickness_Å": 9.4, "gauche_bonds_within_the_cell's_tails": 0, "each_molecule's_bonds_to_the_face_Å": ["O–Pd 2.09, O–Pd 2.10"], "packings_relaxed_with_the_potential": 72, "DFT's_other_packings_above_it_eV_per_molecule": [0.06, 0.07]}], "between_the_densities": {"molecules_per_nm²_with_the_lowest_energy_per_molecule": {"rev-vdW-DF2": 3.81, "r²SCAN+rVV10": 3.81, "optB88-vdW": 3.81, "BEEF-vdW": 3.81}, "one_density_is_within_0.05_eV_of_the_lowest_in_every_method": true, "energy_of_each_added_molecule_eV": {"from 3.81 to 4.36 per nm²": {"rev-vdW-DF2": -0.6, "r²SCAN+rVV10": -0.9, "optB88-vdW": -0.9, "BEEF-vdW": -0.2}, "from 4.36 to 5.09 per nm²": {"rev-vdW-DF2": -0.6, "r²SCAN+rVV10": -0.6, "optB88-vdW": -1.0, "BEEF-vdW": 0.3}}, "note": "An added molecule's energy is a small difference between two layers, which magnifies their errors several times."}, "structure_of_one_layer": {"molecules_per_nm²": 5.09, "cell_Å": [[-4.126, 2.382, 0.0], [-0.0, -4.765, 0.0], [0.0, 0.0, 36.0]], "atoms_Å": ["Pd -1.38 -0.79 1.00 held", "Pd 0.00 -1.59 3.25 held", "Pd -2.76 -0.02 5.52", "Pd -1.40 -0.77 7.80", "Pd -2.75 -3.18 1.00 held", "Pd -1.38 -3.97 3.25 held", "Pd -4.14 -2.38 5.48", "Pd -2.78 1.61 7.71", "Pd 0.00 -3.18 1.00 held", "Pd -2.75 -1.59 3.25 held", "Pd -1.37 -2.37 5.52", "Pd -4.16 -0.78 7.80", "O -5.27 1.73 9.87", "C -4.56 2.63 10.42", "O -4.13 3.71 9.88", "C -4.13 2.39 11.86", "C -5.05 1.49 12.67", "C -4.49 1.20 14.06", "C -5.39 0.31 14.91", "C -4.80 0.02 16.29", "C -5.70 -0.84 17.18", "C -5.10 -1.12 18.56", "C -6.01 -1.94 19.46", "H -3.13 1.94 11.78", "H -3.99 3.37 12.34", "H -6.05 1.97 12.76", "H -5.21 0.55 12.11", "H -4.30 2.15 14.59", "H -3.50 0.71 13.95", "H -5.58 -0.64 14.38", "H -6.38 0.80 15.03", "H -3.82 -0.48 16.18", "H -4.59 0.97 16.81", "H -6.68 -0.33 17.31", "H -5.92 -1.80 16.67", "H -4.14 -1.65 18.42", "H -4.85 -0.16 19.04", "H -6.26 -2.91 19.01", "H -6.96 -1.41 19.65", "H -5.54 -2.14 20.44"]}, "run_times": ["rev-vdW-DF2 relaxation of a molecule in VASP, with the learned potential PET-MAD-S choosing the steps, 2 runs (29 atoms): 282 to 550 s each on 32 vCPUs (AMD EPYC, Intel Xeon).", "single points of a molecule in VASP, in rev-vdW-DF2, optB88-vdW, BEEF-vdW (29 atoms): 417 s on 32 vCPUs (AMD EPYC).", "single points of a molecule in VASP, in r²SCAN+rVV10 (29 atoms): 352 s on 32 vCPUs (AMD EPYC).", "rev-vdW-DF2 relaxation of a molecule in VASP, with the learned potential PET-MAD-S choosing the steps (2 atoms): 160 s on 8 vCPUs (AMD EPYC).", "single points of a molecule in VASP, in rev-vdW-DF2, optB88-vdW, BEEF-vdW (2 atoms): 206 s on 8 vCPUs (AMD EPYC).", "single points of a molecule in VASP, in r²SCAN+rVV10 (2 atoms): 183 s on 8 vCPUs (AMD EPYC).", "search over packings with the learned potential PET-MAD-S and D3, 2 runs (40 to 44 atoms): 132 to 200 s each on 16 vCPUs (Intel Xeon).", "rev-vdW-DF2 relaxation in VASP, with the learned potential PET-MAD-S choosing the steps, 14 runs (12 to 44 atoms): 427 to 2,276 s each on 16 vCPUs (AMD EPYC, Intel Xeon).", "single points in VASP, in rev-vdW-DF2, optB88-vdW, BEEF-vdW, 8 runs (12 to 44 atoms): 1,267 to 2,910 s each on 16 vCPUs (AMD EPYC, Intel Xeon).", "single points in VASP, in r²SCAN+rVV10, 6 runs (12 to 84 atoms): 2,316 to 4,426 s each on 32 vCPUs (AMD EPYC, Intel Xeon).", "single points in VASP, in rev-vdW-DF2, with spin, 2 runs (40 to 44 atoms): 1,052 to 1,293 s each on 16 vCPUs (AMD EPYC).", "search over packings with the learned potential PET-MAD-S and D3 (84 atoms): 369 s on 32 vCPUs (Intel Xeon).", "rev-vdW-DF2 relaxation in VASP, with the learned potential PET-MAD-S choosing the steps, 3 runs (84 atoms): 1,827 to 2,677 s each on 32 vCPUs (AMD EPYC).", "single points in VASP, in rev-vdW-DF2, optB88-vdW, BEEF-vdW, 2 runs (84 atoms): 2,942 to 3,646 s each on 32 vCPUs (AMD EPYC).", "single points in VASP, in rev-vdW-DF2, with spin (84 atoms): 1,528 s on 32 vCPUs (AMD EPYC)."]}